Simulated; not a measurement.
{"material": "Fd-3m Y₂Ti₂O₇(110) on P-3m1 Ba₃MgNb₂O₉(11-20)", "family": "junctions of semiconductors and insulators", "design": {"substrate": "Ba3MgNb2O9", "film": "Y2Ti2O7", "fit": 1}, "method": "One abrupt interface between two stoichiometric slabs in vacuum, at 0 K, with the film strained to the substrate. Indices are on the axes of each space group's standard setting. Each crystal was relaxed beforehand in r²SCAN+rVV10 in VASP. The learned potential PET-MAD ranked its faces and endings, and with D3 chose the arrangement, and but for magnetic metals and some other magnets set the film's thinning and inner displacements and each slab's far face, which DFT holds as they are. r²SCAN+rVV10 in our DFT code (PAW, 480 eV, dipole correction) relaxed up to 6 Å on each side of the interface, and the same atoms of each slab alone, for up to three pairs of endings. The values are those of the pair with the highest work of separation less the cost of its two cuts, which is the potential's less what the bare slabs gain in DFT. Band edges are those of the unstrained bulk crystals in HSE06, plus any spin–orbit shift from r²SCAN in VASP, lined up by the atoms' potentials in each slab's middle, and followed to the interface along any field there.", "check_against_measurements": {"summary": "The valence offsets were compared with published measurements on 103 pairs, whatever face was measured, and the conduction offsets on 40, many of them derived from measured gaps. They were 0.91 and 0.93 eV off (root mean square). Half of the valence offsets were within 0.38 eV, but 19 missed by over 1 eV, and the worst by 3.9 eV. Sorted afterwards, those with a face that is said to be made neutral by a partly filled plane, or with a warning of a field, did no better than predicting no change, and those with a gap of over 6 eV were about 1.2 eV off. The work and the dipole are unchecked. About a fifth of the library was added after this comparison: most of its magnets, ordered alloys and semimetals, every crystal of over 24 atoms, and those with Pr, Nd or a noble gas.", "properties": {"valence offset": {"bar": "missed, with a mean error in a change of 0.92 eV, against a bar of 0.35 and 1.76 for predicting no change", "least_change_taken_as_resolved": "0.95 eV"}, "conduction offset": {"bar": "missed, with a mean error in a change of 0.70 eV, against a bar of 0.35 and 1.42 for predicting no change", "least_change_taken_as_resolved": "0.95 eV"}}}, "known_limit": "Our DFT code often warns that a k-mesh, which is shifted off Γ, lacks the crystal's symmetry. For 107 bulk crystals with that warning, the HSE06 gaps were within 0.1 eV of VASP's. Its effect on the slabs is untested.", "warnings": ["Nothing tests how far the two crystals would react in time, or whether this interface could be grown. Other faces, endings or oxygen contents can give very different values."], "caution": "Some of these results are doubtful; see the notes after them.", "substrate": {"formula": "Ba3MgNb2O9", "space_group": "P-3m1", "lattice_lengths_A": [5.762, 5.762, 7.072], "face": "(11-20)", "cells_in_the_ending": 1, "outer_planes_before_relaxing": "O₃, Ba₃MgNb₂O₃ at 1.4 Å, O₆ at 2.9 Å (the cut goes through a plane of O₆, and leaves it partly filled, with O₃)", "on_the_relaxed_bare_face": "each element's outermost atom lies at a depth of 0.0 Å for O, 1.1 Å for Ba, 1.2 Å for Nb and 1.7 Å for Mg", "hse06_gap_eV": 4.26, "r2scan_rvv10_gap_without_spin_orbit_coupling_eV": 3.29, "spin_orbit_coupling_included": true, "bare_ionisation_energy_eV": 7.1, "bare_electron_affinity_eV": 2.84}, "film": {"formula": "Y2Ti2O7", "space_group": "Fd-3m", "lattice_lengths_A": [10.079, 10.079, 10.079], "face": "(110)", "cells_in_the_ending": 1, "outer_planes_before_relaxing": "O₂, YTi at 0.3 Å, O₂ at 0.6 Å, Y₂Ti₂O₆ at 2.1 Å (the cut goes through a plane of O₄, and leaves it partly filled, with O₂)", "on_the_relaxed_bare_face": "each element's outermost atom lies at a depth of 0.0 Å for O, 0.3 Å for Y and 0.3 Å for Ti", "note": "The lattice lengths are the unstrained crystal's, and the bare levels the strained film's.", "hse06_gap_eV": 4.5, "r2scan_rvv10_gap_without_spin_orbit_coupling_eV": 3.29, "spin_orbit_coupling_included": true, "bare_ionisation_energy_eV": 7.01, "bare_electron_affinity_eV": 2.51}, "fit": "1 cell of Y₂Ti₂O₇(110) on 1 of Ba₃MgNb₂O₉(11-20), with [1-10] along [0001], in 70.6 Å² and 237 atoms; the film is strained by −0.8% and −1.0% in the plane and +0.8% along its normal", "values": {"valence_offset_eV": -0.17, "conduction_offset_eV": 0.07, "work_of_separation_J_per_m2": 1.16, "shortest_distance_across_A": 1.99, "interface_dipole_eV": -0.26, "alignment": "between types I and II, as the two conduction edges are nearly level"}, "standard_errors": {}, "definitions": {"valence_offset_eV": "The film's valence edge less the substrate's.", "conduction_offset_eV": "The film's conduction edge less the substrate's.", "work_of_separation_J_per_m2": "The energy to part the interface into two relaxed slabs, with the film still strained.", "shortest_distance_across_A": "The shortest distance between an atom of the substrate and one of the film.", "interface_dipole_eV": "How far joining raises the film's levels against the substrate's, from where a common vacuum level puts them."}, "search": ["the learned potential PET-MAD, with D3's dispersion, relaxed 32 placings, and has a work of separation of 1.26 J/m² for this one", "Ba₃MgNb₂O₉ ends, before relaxing and in one cell of its face, in O₃, Ba₃MgNb₂O₃ at 1.4 Å, O₆ at 2.9 Å (the cut goes through a plane of O₆, and leaves it partly filled, with O₃)", "Y₂Ti₂O₇ ends, before relaxing and in one cell of its face, in O₂, YTi at 0.3 Å, O₂ at 0.6 Å, Y₂Ti₂O₆ at 2.1 Å (the cut goes through a plane of O₄, and leaves it partly filled, with O₂)"], "other_endings": [], "bonding": "shortest distance across 1.99 Å (O–Mg, the film's atom first); contacts within 1.17 times their covalent radii and 0.7 Å of both atoms' shortest: O–Mg 1.4 per nm² at 1.99 Å, Y–O 4.3 per nm² at 2.28–2.41 Å, O–Ba 2.8 per nm² at 2.53–2.94 Å, Ti–Ba 1.4 per nm² at 3.43 Å", "structure": {"cell_A": [[7.072, 0.0, 0.0], [0.0, 9.98, 0.0], [0.0, 0.0, 56.0]], "symbols": "O O O Ba Ba Ba Mg Nb Nb O O O O O O O O O Ba Ba Ba Mg Nb Nb O O O O O O O O O Ba Ba Ba Mg Nb Nb O O O O O O O O O Ba Ba Ba Mg Nb Nb O O O O O O O O O Ba Ba Ba Mg Nb Nb O O O O O O O O O Ba Ba Ba Mg Nb Nb O O O O O O O O O Ba Ba Ba Mg Nb Nb O O O O O O O O Y Ti O O Y Y Ti Ti O O O O O O O O O O Y Y Ti Ti O O O O Y Y Ti Ti O O O O O O O O O O Y Y Ti Ti O O O O Y Y Ti Ti O O O O O O O O O O Y Y Ti Ti O O O O Y Y Ti Ti O O O O O O O O O O Y Y Ti Ti O O O O Y Y Ti Ti O O O O O O O O O O Y Y Ti Ti O O O O Y Y Ti Ti O O O O O O O O Y Ti O O", "substrate_atoms": 105, "positions_from_the_learned_potential_A": [[0.17, 2.38, 6.84], [2.36, 5.95, 6.63], [4.81, 4.14, 6.55], [0.02, 0.08, 8.03], [4.77, 6.4, 7.89], [2.38, 3.41, 7.56], [3.49, 9.96, 8.21], [1.4, 6.6, 8.01], [5.79, 3.18, 7.73], [0.07, 5.15, 7.96], [2.2, 8.44, 7.84], [4.67, 1.57, 7.82], [4.8, 4.1, 9.29], [2.43, 5.94, 9.39], [7.03, 7.56, 9.26], [7.0, 2.43, 9.5], [2.25, 0.91, 9.35], [4.77, 9.07, 9.35], [7.04, 4.96, 10.76], [4.7, 1.73, 10.8], [2.36, 8.35, 10.89], [3.59, 4.96, 10.79], [1.24, 1.74, 10.79], [5.83, 8.31, 10.8], [0.0, 9.94, 10.81], [2.3, 3.31, 10.81], [4.8, 6.69, 10.82], [4.76, 9.13, 12.21], [2.31, 0.85, 12.21], [0.0, 2.49, 12.25], [0.0, 7.48, 12.25], [2.31, 5.84, 12.28], [4.76, 4.14, 12.28], [0.0, 9.98, 13.69], [4.72, 6.65, 13.69], [2.36, 3.33, 13.69], [3.54, 9.98, 13.69], [1.27, 6.65, 13.69], [5.8, 3.33, 13.69], [0.0, 4.99, 13.69], [2.31, 8.27, 13.69], [4.76, 1.71, 13.69], [4.76, 4.14, 15.09], [2.31, 5.84, 15.09], [0.0, 7.48, 15.13], [0.0, 2.49, 15.13], [2.31, 0.85, 15.17], [4.76, 9.13, 15.17], [0.0, 4.99, 16.57], [4.72, 1.66, 16.57], [2.36, 8.32, 16.57], [3.54, 4.99, 16.57], [1.27, 1.66, 16.57], [5.8, 8.32, 16.57], [0.0, 9.98, 16.57], [2.31, 3.28, 16.57], [4.76, 6.7, 16.57], [4.76, 9.13, 17.97], [2.31, 0.85, 17.97], [0.0, 2.49, 18.01], [0.0, 7.48, 18.01], [2.31, 5.84, 18.05], [4.76, 4.14, 18.05], [0.0, 9.98, 19.45], [4.72, 6.65, 19.45], [2.36, 3.33, 19.45], [3.54, 9.98, 19.45], [1.27, 6.65, 19.45], [5.8, 3.33, 19.45], [0.0, 4.99, 19.45], [2.31, 8.27, 19.45], [4.76, 1.71, 19.45], [4.76, 4.14, 20.85], [2.31, 5.84, 20.85], [0.0, 7.48, 20.89], [0.0, 2.49, 20.89], [2.31, 0.85, 20.93], [4.76, 9.13, 20.93], [7.01, 4.93, 22.34], [4.72, 1.73, 22.37], [2.35, 8.37, 22.27], [3.59, 4.97, 22.37], [1.27, 1.72, 22.38], [5.79, 8.31, 22.31], [0.0, 9.94, 22.3], [2.33, 3.3, 22.34], [4.79, 6.68, 22.28], [4.69, 9.1, 23.67], [2.29, 0.85, 23.79], [0.0, 2.46, 23.71], [7.01, 7.53, 23.87], [2.39, 5.93, 23.76], [4.83, 4.15, 23.86], [6.96, 0.09, 25.07], [4.7, 6.53, 25.47], [2.34, 3.38, 25.61], [3.58, 9.92, 25.07], [1.25, 6.55, 25.06], [5.75, 3.27, 25.42], [0.04, 5.05, 25.16], [2.08, 8.41, 25.45], [4.64, 1.74, 25.2], [4.71, 4.15, 26.6], [2.22, 6.03, 26.55], [0.09, 2.44, 26.59], [0.41, 4.96, 49.44], [3.53, 4.96, 49.45], [5.51, 3.5, 49.14], [1.98, 3.97, 49.09], [3.37, 2.47, 48.91], [0.58, 2.47, 48.91], [3.73, 6.16, 47.47], [0.21, 6.15, 47.47], [3.65, 1.39, 47.41], [0.29, 1.39, 47.41], [5.51, 4.72, 47.42], [1.97, 7.36, 47.49], [1.97, 0.51, 47.52], [5.51, 1.54, 47.86], [1.98, 4.51, 47.37], [5.51, 7.66, 47.54], [3.53, 2.51, 45.98], [4.06, 9.91, 46.11], [6.96, 9.91, 46.11], [0.41, 2.51, 45.98], [1.97, 8.78, 45.92], [5.51, 3.89, 45.45], [1.98, 3.79, 45.5], [5.51, 8.62, 45.96], [0.54, 4.97, 45.29], [6.94, 7.45, 45.33], [4.08, 7.45, 45.34], [3.41, 4.97, 45.28], [0.15, 1.12, 43.88], [3.8, 1.11, 43.88], [0.22, 6.33, 43.84], [3.74, 6.33, 43.84], [1.97, 9.9, 43.93], [5.51, 2.46, 43.83], [5.51, 5.44, 43.83], [1.98, 7.0, 43.82], [5.51, 9.51, 43.87], [1.97, 2.88, 43.89], [6.96, 7.49, 42.39], [0.52, 5.0, 42.39], [3.43, 5.0, 42.39], [4.05, 7.5, 42.39], [5.51, 3.75, 42.07], [1.97, 8.75, 42.06], [5.51, 8.74, 42.06], [1.97, 3.75, 42.07], [4.06, 0.02, 41.74], [3.43, 2.5, 41.74], [0.52, 2.5, 41.74], [6.96, 0.02, 41.74], [3.74, 6.25, 40.27], [0.21, 6.25, 40.27], [3.74, 1.26, 40.27], [0.21, 1.26, 40.27], [5.51, 4.99, 40.27], [1.97, 7.51, 40.27], [1.97, 0.47, 40.27], [5.51, 2.05, 40.27], [1.97, 4.54, 40.27], [5.51, 7.95, 40.27], [3.43, 2.5, 38.79], [4.06, 0.01, 38.8], [6.96, 0.01, 38.8], [0.52, 2.51, 38.79], [1.97, 8.74, 38.47], [5.51, 3.76, 38.47], [1.97, 3.75, 38.47], [5.51, 8.74, 38.47], [0.52, 5.0, 38.15], [6.96, 7.49, 38.15], [4.06, 7.49, 38.15], [3.43, 5.0, 38.15], [0.21, 1.26, 36.68], [3.74, 1.26, 36.68], [0.21, 6.25, 36.68], [3.74, 6.25, 36.67], [1.97, 9.98, 36.68], [5.51, 2.52, 36.68], [5.51, 5.46, 36.67], [1.97, 7.04, 36.68], [5.51, 9.53, 36.68], [1.97, 2.96, 36.68], [6.96, 7.49, 35.2], [0.52, 5.0, 35.2], [3.43, 5.0, 35.2], [4.05, 7.5, 35.2], [5.51, 3.75, 34.88], [1.97, 8.75, 34.88], [5.51, 8.74, 34.88], [1.97, 3.75, 34.88], [4.06, 0.02, 34.56], [3.43, 2.5, 34.56], [0.52, 2.5, 34.56], [6.96, 0.02, 34.56], [3.69, 6.16, 33.06], [0.25, 6.15, 33.18], [3.75, 1.3, 33.15], [0.21, 1.32, 33.1], [5.52, 4.95, 33.05], [1.94, 7.52, 33.04], [1.97, 0.46, 33.09], [5.51, 2.04, 33.09], [1.97, 4.55, 33.1], [5.53, 7.91, 33.04], [3.42, 2.46, 31.62], [4.04, 9.97, 31.66], [6.91, 9.94, 31.72], [0.61, 2.51, 31.69], [1.88, 8.92, 31.34], [5.61, 3.72, 31.15], [1.98, 3.65, 31.07], [5.51, 8.82, 31.39], [0.53, 4.95, 30.91], [6.96, 7.58, 30.77], [3.96, 7.5, 31.01], [3.46, 4.91, 30.99], [0.32, 1.52, 28.68], [3.78, 1.27, 29.75], [0.1, 6.25, 29.58], [3.82, 6.29, 29.69], [2.13, 9.83, 29.33], [5.6, 2.37, 29.47], [5.51, 5.4, 29.51], [1.97, 6.57, 29.34], [5.36, 9.57, 29.46], [2.06, 2.84, 29.36], [6.92, 7.13, 27.84], [4.18, 7.36, 28.19], [2.0, 8.16, 27.74], [5.68, 8.64, 27.93], [4.73, 9.21, 26.52], [0.21, 9.63, 27.51]], "relaxed_positions_A": [[0.17, 2.38, 6.84], [2.36, 5.95, 6.63], [4.81, 4.14, 6.55], [0.02, 0.08, 8.03], [4.77, 6.4, 7.89], [2.38, 3.41, 7.56], [3.49, 9.96, 8.21], [1.4, 6.6, 8.01], [5.79, 3.18, 7.73], [0.07, 5.15, 7.96], [2.2, 8.44, 7.84], [4.67, 1.57, 7.82], [4.8, 4.1, 9.29], [2.43, 5.94, 9.39], [7.03, 7.56, 9.26], [7.0, 2.43, 9.5], [2.25, 0.91, 9.35], [4.77, 9.07, 9.35], [7.04, 4.96, 10.76], [4.7, 1.73, 10.8], [2.36, 8.35, 10.89], [3.59, 4.96, 10.79], [1.24, 1.74, 10.79], [5.83, 8.31, 10.8], [0.0, 9.94, 10.81], [2.3, 3.31, 10.81], [4.8, 6.69, 10.82], [4.76, 9.13, 12.21], [2.31, 0.85, 12.21], [0.0, 2.49, 12.25], [0.0, 7.48, 12.25], [2.31, 5.84, 12.28], [4.76, 4.14, 12.28], [0.0, 9.98, 13.69], [4.72, 6.65, 13.69], [2.36, 3.33, 13.69], [3.54, 9.98, 13.69], [1.27, 6.65, 13.69], [5.8, 3.33, 13.69], [0.0, 4.99, 13.69], [2.31, 8.27, 13.69], [4.76, 1.71, 13.69], [4.76, 4.14, 15.09], [2.31, 5.84, 15.09], [0.0, 7.48, 15.13], [0.0, 2.49, 15.13], [2.31, 0.85, 15.17], [4.76, 9.13, 15.17], [0.0, 4.99, 16.57], [4.72, 1.66, 16.57], [2.36, 8.32, 16.57], [3.54, 4.99, 16.57], [1.27, 1.66, 16.57], [5.8, 8.32, 16.57], [0.0, 9.98, 16.57], [2.31, 3.28, 16.57], [4.76, 6.7, 16.57], [4.76, 9.13, 17.97], [2.31, 0.85, 17.97], [0.0, 2.49, 18.01], [0.0, 7.48, 18.01], [2.31, 5.84, 18.05], [4.76, 4.14, 18.05], [0.0, 9.98, 19.45], [4.72, 6.65, 19.45], [2.36, 3.33, 19.45], [3.54, 9.98, 19.45], [1.27, 6.65, 19.45], [5.8, 3.33, 19.45], [0.0, 4.99, 19.45], [2.31, 8.27, 19.45], [4.76, 1.71, 19.45], [4.76, 4.14, 20.85], [2.31, 5.84, 20.85], [0.0, 7.48, 20.89], [0.0, 2.49, 20.89], [2.31, 0.85, 20.93], [4.76, 9.13, 20.93], [7.01, 4.93, 22.33], [4.72, 1.73, 22.36], [2.35, 8.37, 22.26], [3.59, 4.97, 22.35], [1.27, 1.71, 22.37], [5.79, 8.31, 22.3], [0.0, 9.94, 22.3], [2.32, 3.3, 22.35], [4.8, 6.68, 22.3], [4.69, 9.1, 23.67], [2.28, 0.86, 23.79], [-0.0, 2.46, 23.71], [7.02, 7.54, 23.88], [2.4, 5.93, 23.77], [4.83, 4.15, 23.86], [6.96, 0.09, 25.06], [4.69, 6.53, 25.41], [2.34, 3.37, 25.51], [3.58, 9.92, 25.05], [1.25, 6.54, 25.06], [5.75, 3.28, 25.41], [0.04, 5.05, 25.15], [2.07, 8.42, 25.46], [4.64, 1.74, 25.2], [4.71, 4.17, 26.58], [2.21, 6.05, 26.56], [0.1, 2.44, 26.59], [0.42, 4.95, 49.44], [3.54, 4.96, 49.45], [5.52, 3.49, 49.13], [1.98, 3.97, 49.09], [3.38, 2.46, 48.91], [0.59, 2.46, 48.9], [3.74, 6.15, 47.47], [0.22, 6.15, 47.47], [3.66, 1.38, 47.41], [0.3, 1.38, 47.41], [5.51, 4.71, 47.42], [1.98, 7.35, 47.49], [1.98, 0.5, 47.52], [5.52, 1.54, 47.85], [1.98, 4.5, 47.37], [5.52, 7.66, 47.54], [3.54, 2.51, 45.98], [4.07, 9.91, 46.11], [6.96, 9.9, 46.11], [0.42, 2.51, 45.98], [1.98, 8.78, 45.92], [5.52, 3.89, 45.44], [1.98, 3.79, 45.5], [5.52, 8.62, 45.96], [0.55, 4.97, 45.28], [6.95, 7.45, 45.33], [4.08, 7.44, 45.33], [3.42, 4.97, 45.28], [0.16, 1.11, 43.88], [3.8, 1.11, 43.88], [0.22, 6.32, 43.84], [3.75, 6.32, 43.84], [1.98, 9.89, 43.93], [5.52, 2.46, 43.82], [5.52, 5.44, 43.82], [1.98, 6.99, 43.82], [5.52, 9.51, 43.87], [1.98, 2.88, 43.88], [6.97, 7.49, 42.38], [0.53, 5.0, 42.39], [3.43, 5.0, 42.39], [4.06, 7.49, 42.38], [5.52, 3.75, 42.06], [1.98, 8.74, 42.06], [5.52, 8.74, 42.06], [1.98, 3.75, 42.06], [4.06, 0.01, 41.74], [3.43, 2.5, 41.74], [0.53, 2.5, 41.74], [6.97, 0.01, 41.74], [3.75, 6.24, 40.27], [0.21, 6.24, 40.27], [3.75, 1.25, 40.27], [0.21, 1.25, 40.27], [5.52, 4.98, 40.27], [1.98, 7.5, 40.27], [1.98, 0.46, 40.26], [5.52, 2.05, 40.27], [1.98, 4.54, 40.27], [5.52, 7.94, 40.27], [3.43, 2.5, 38.79], [4.07, 0.01, 38.79], [6.97, 0.01, 38.79], [0.52, 2.5, 38.79], [1.98, 8.74, 38.47], [5.52, 3.75, 38.47], [1.98, 3.75, 38.47], [5.52, 8.74, 38.47], [0.53, 5.0, 38.15], [6.97, 7.49, 38.15], [4.06, 7.49, 38.15], [3.43, 5.0, 38.15], [0.21, 1.25, 36.67], [3.75, 1.25, 36.67], [0.21, 6.24, 36.67], [3.75, 6.24, 36.67], [1.98, 9.97, 36.67], [5.52, 2.51, 36.67], [5.52, 5.45, 36.67], [1.98, 7.04, 36.67], [5.52, 9.53, 36.67], [1.98, 2.95, 36.67], [6.97, 7.49, 35.2], [0.53, 5.0, 35.2], [3.43, 5.0, 35.2], [4.06, 7.49, 35.2], [5.52, 3.75, 34.88], [1.98, 8.74, 34.88], [5.52, 8.74, 34.87], [1.98, 3.75, 34.88], [4.06, 0.01, 34.55], [3.43, 2.5, 34.56], [0.53, 2.5, 34.55], [6.97, 0.01, 34.55], [3.7, 6.15, 33.05], [0.26, 6.14, 33.16], [3.75, 1.29, 33.14], [0.22, 1.31, 33.08], [5.53, 4.94, 33.05], [1.96, 7.52, 33.04], [1.98, 0.45, 33.08], [5.51, 2.03, 33.09], [1.98, 4.55, 33.1], [5.54, 7.91, 33.05], [3.43, 2.45, 31.62], [4.05, 9.96, 31.67], [6.91, 9.93, 31.72], [0.62, 2.51, 31.7], [1.89, 8.91, 31.32], [5.62, 3.7, 31.16], [2.0, 3.65, 31.06], [5.51, 8.81, 31.38], [0.54, 4.94, 30.92], [6.98, 7.56, 30.8], [3.98, 7.48, 31.02], [3.47, 4.9, 31.0], [0.33, 1.53, 28.66], [3.8, 1.26, 29.76], [0.11, 6.25, 29.58], [3.83, 6.28, 29.68], [2.14, 9.83, 29.33], [5.62, 2.36, 29.48], [5.52, 5.39, 29.55], [1.98, 6.57, 29.36], [5.35, 9.54, 29.47], [2.07, 2.83, 29.37], [6.92, 7.13, 27.86], [4.19, 7.35, 28.19], [2.01, 8.15, 27.73], [5.68, 8.64, 27.93], [4.72, 9.22, 26.53], [0.21, 9.62, 27.52]], "largest_force_eV_per_A": 0.068}, "notes_on_the_results": {"warnings": ["Ba₃MgNb₂O₉'s bare levels, and so the dipole, are those of its partly filled plane, and may be far from a real surface's. So may the line-up, where the crystals hardly bond.", "Y₂Ti₂O₇'s bare levels, and so the dipole, are those of its partly filled plane, and may be far from a real surface's. So may the line-up, where the crystals hardly bond.", "The joined cell has rearranged, moving an atom of O in Y₂Ti₂O₇ by 1.3 Å, and another search could end elsewhere."]}, "run_times": ["structure search with the learned potential PET-MAD and D3 (237 atoms): 643 s on 16 vCPUs (Intel Xeon).", "r²SCAN+rVV10 potentials and edges of a bulk crystal in our DFT code, 2 runs (15 to 22 atoms): 8 s each on 16 vCPUs (AMD EPYC).", "HSE06 band edges of a bulk crystal in our DFT code (15 atoms): 10 s on 16 vCPUs (AMD EPYC).", "HSE06 band edges of a bulk crystal in our DFT code (22 atoms): 8 s on 60 vCPUs (AMD EPYC).", "r²SCAN+rVV10 relaxation of a slab in our DFT code, 3 runs (105 to 237 atoms): 81 to 1,050 s each on 16 vCPUs (AMD EPYC, Intel Xeon).", "r²SCAN+rVV10 single point of a slab in our DFT code, 3 runs (105 to 237 atoms): 74 to 398 s each on 16 vCPUs (AMD EPYC, Intel Xeon)."]}